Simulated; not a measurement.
{"title": "Diffusion of F through Mo₃Si, as an interstitial", "series": ["F in silicides, between the sites", "Light impurities in Mo₃Si, between the sites"], "method": "Plane-wave PAW DFT in VASP 6.6.1, in a neutral periodic cell of the ideal crystal, of fixed size, with no spin–orbit coupling. The supercells have no spin, though PBEsol tested the guest's main structures for a moment. The learned potentials PET-MAD-S 1.6 and PET-OMAD-S 1.0 proposed structures and shaped the optimiser's steps, and give none of the values. r²SCAN relaxed them with quicker settings: a coarse 2×2×2 k-mesh, a smearing of 0.2 eV, a cutoff of 400 eV, and softer PAW datasets, some with fewer semicore shells. Those also gave the guest's force constants, by central differences with the host held still. Its final energies are single points at 500 eV, with the recommended or harder datasets, on a 4×4×4 mesh in the coarse mesh's density (Harris's energy), extrapolated from a smearing of 0.1 eV to none. For those each structure was given any symmetry that it had within 0.1 Å, and stretched to those datasets' lattice, which was relaxed at 800 eV. r²SCAN+rVV10, PBEsol and RPBE gave single points at those structures on the coarse mesh, stretched to each one's own lattice (for r²SCAN+rVV10 only to first order, by the pressure), and take r²SCAN's correction for the mesh and its force constants. Each relaxed its own gases and elements.", "search": "Between them the potentials found 13 forms and tried 80 paths. r²SCAN's runs on those that could matter numbered 9 for single points, 2 for relaxations and 4 for searches for saddles. Each new saddle that converged was followed down to its ends. Twenty random cases were searched again, harder and from another seed but with the same potentials. They gave no path that was over 0.02 eV (1%) lower. The guest may push out a host atom that stays near, but the crystal has no other defect. In a real film, grain boundaries are often much faster than the lattice.", "definitions": "A migration barrier is the highest saddle of the lowest path found on which the guest can travel without end in those directions, over its lowest form. Directions are on the conventional cell's three axes. The diffusivity is a lone interstitial's, from harmonic transition-state theory for each hop found, summed over the crystal's network of them. It counts only the guest's own vibrations, and leaves out the host's, tunnelling, recrossing, expansion, melting and changes of phase. The theory fails where a barrier is under a few kT, and an error of 0.1 eV is 0.75 decades at 400 °C. The activation energy and D₀ are those of the tangent to ln D against 1/kT. The permeability is the interstitials' steady flux times a film's thickness, with 1 bar of each named gas on one side and no guest on the other. It assumes a dilute solution, surfaces in equilibrium with the gases, and that no compound of the guest forms, so under a reactive gas it's only a coefficient, to be scaled down to the guest's real activity. A relaxation volume is the defect's swelling of the crystal at a fixed shape: the rise in the cell's pressure times its volume, over the bulk modulus for an even scaling of the perfect crystal. A free crystal's can differ much where the crystal is anisotropic or its atoms shift under pressure, and a small one even in sign. The strain energy is roughly what the even swelling would release, and hasn't been taken off.", "known_errors": "We found no sound measurement for this sort of guest and host, so these values are unchecked. In tests, a still finer mesh moved barriers by up to 0.04 eV (3%) in eight cases, harder datasets at 600 eV by up to 0.01 eV (1%) in six, and a self-consistent density by as much in five. The fine mesh's own correction can be 0.2 eV (about 10%), so the path that the coarse one chose may not be quite the lowest. The cell's size wasn't tested. Relaxation volumes come from the coarse mesh, and were up to 12% off for five interstitials, and probably about 20% for copper's vacancy, though one doubtful test gave 50%. A hop that seemed to lie well under the highest had only one single point, which can miss its top.", "host": {"name": "Mo₃Si", "structure": "Cr₃Si type (A15)", "space_group": "Pm-3n (223)", "r²SCAN lattice constants, Å": [4.89, 4.89, 4.89], "r²SCAN bulk modulus, under a uniform stretch with no relaxation, GPa": 265, "supercell": "128 sites, about 14 Å or more from their images", "formation energy, eV per atom": {"r²SCAN": -0.33, "r²SCAN+rVV10": -0.34, "PBEsol": -0.37, "RPBE": -0.31}, "r²SCAN mean Bader charges, e": {"Mo": 0.2, "Si": -0.61}}, "traps": "In r²SCAN, the Mo vacancy binds this guest by 3.32 eV. In r²SCAN, the Si vacancy binds this guest by 3.17 eV. With vacancies in equilibrium, r²SCAN has at most about 10^-8 of the guests as interstitials at 400 °C. So a measured diffusivity would be that much lower, unless the guest moves faster with vacancies, which wasn't calculated. Such traps lower the effective diffusivity, but not the steady permeation by interstitials.", "values": {"migration barrier in all three dimensions, eV": {"static": {"r²SCAN": 0.38, "r²SCAN+rVV10": 0.38, "PBEsol": 0.23, "RPBE": 0.25}, "with zero-point energies": {"r²SCAN": 0.36, "r²SCAN+rVV10": 0.36, "PBEsol": 0.22, "RPBE": 0.23}}, "agreement": "r²SCAN, r²SCAN+rVV10, PBEsol and RPBE put the lowest static barrier from 0.23 to 0.38 eV, a spread of 39% of r²SCAN's value. Only r²SCAN is at its own minimum and saddle, which may explain part of that.", "diffusivity": {"log₁₀ D, with D in m²/s": {"100 °C": {"r²SCAN": -12.0, "r²SCAN+rVV10": -12.0, "PBEsol": -10.2, "RPBE": -10.4}, "400 °C": {"r²SCAN": -9.7, "r²SCAN+rVV10": -9.7, "PBEsol": -8.8, "RPBE": -8.9}, "800 °C": {"r²SCAN": -8.7, "r²SCAN+rVV10": -8.7, "PBEsol": -8.2, "RPBE": -8.2}}, "activation energy at 400 °C, eV": {"r²SCAN": 0.37, "r²SCAN+rVV10": 0.37, "PBEsol": 0.23, "RPBE": 0.25}, "log₁₀ D₀ at 400 °C, with D₀ in m²/s": {"r²SCAN": -7.0, "r²SCAN+rVV10": -7.0, "PBEsol": -7.1, "RPBE": -7.0}}, "log₁₀ of the permeability, in atoms m⁻¹ s⁻¹": {"under F₂": {"100 °C": {"r²SCAN": -14.1, "r²SCAN+rVV10": -13.4, "PBEsol": -14.5, "RPBE": -18.2}, "400 °C": {"r²SCAN": 0.2, "r²SCAN+rVV10": 0.6, "PBEsol": 0.0, "RPBE": -2.1}, "800 °C": {"r²SCAN": 6.9, "r²SCAN+rVV10": 7.2, "PBEsol": 6.7, "RPBE": 5.5}}, "under HF and H₂": {"100 °C": {"r²SCAN": -51.5, "r²SCAN+rVV10": -50.8, "PBEsol": -51.6, "RPBE": -53.9}, "400 °C": {"r²SCAN": -20.7, "r²SCAN+rVV10": -20.3, "PBEsol": -20.7, "RPBE": -22.0}, "800 °C": {"r²SCAN": -6.3, "r²SCAN+rVV10": -6.0, "PBEsol": -6.4, "RPBE": -7.2}}}}, "the lowest form, in r²SCAN": {"form": "The guest lies 1.34 Å from the nearest site, which is one of Si.", "guest's nearest atoms' distances, Å": {"Si": [1.76], "Mo": [2.1, 2.1, 2.1]}, "guest's Bader charge, e": -0.95, "guest's Bader volume, Å³": 7.7, "quanta of the guest's vibrations, meV": [43, 53, 60], "relaxation volume, Å³": 11.5, "strain energy of the fixed cell, eV": 0.06, "atoms around the guest (x y z from it, Å)": "Si 0.87 0.00 1.53; Mo -2.10 0.00 -0.05; Mo 0.77 1.30 -1.46; Mo 0.77 -1.30 -1.46; Mo -0.58 -2.50 1.20; Mo -0.58 2.50 1.20; Mo -1.80 0.00 2.39; Mo -1.79 0.00 -2.50; Mo 3.14 0.00 -0.08; Si -1.77 -2.45 -1.28; Si -1.77 2.45 -1.28; Mo 1.88 2.44 1.15; Mo 1.88 -2.44 1.15"}, "the highest saddle for travel in all three dimensions, in r²SCAN": {"on a hop in which": "the guest moves 1.53 Å", "form": "The guest lies 1.73 Å from the nearest site, which is one of Mo.", "guest's nearest atoms' distances, Å": {"Mo": [2.05, 2.05, 2.05], "Si": [2.35, 2.35]}, "guest's Bader charge, e": -0.86, "guest's Bader volume, Å³": 7.6, "quanta of the guest's vibrations across the path, meV": [62, 62], "relaxation volume, Å³": 11.8, "strain energy of the fixed cell, eV": 0.06, "atoms around the guest (x y z from it, Å)": "Mo 0.00 -1.45 -1.45; Mo 1.45 0.00 1.45; Mo -1.45 1.45 0.00; Si -1.35 -1.35 1.35; Si 1.35 1.35 -1.35; Mo 1.22 -2.44 1.23; Mo -2.44 -1.23 -1.22; Mo -1.23 1.22 2.44; Mo -1.22 1.23 -2.44; Mo 1.23 2.44 1.22; Mo 2.44 -1.22 -1.23"}, "path": {"about": "These hops can be repeated without end, with any steps between forms that differ by under 0.35 Å, which are taken to have no barrier and aren't listed. Energies here are r²SCAN's with the quicker settings, which can be 0.1 eV or more off, over form A, which is the lowest. A form with no energy wasn't fully relaxed in DFT, and its shape may be a learned potential's.", "forms": {"A": {"energy, eV": 0.0, "form": "The guest lies 1.34 Å from the nearest site, which is one of Si.", "guest's nearest atoms' distances, Å": {"Si": [1.76], "Mo": [2.1, 2.1, 2.1]}}, "B": {"energy, eV": 0.04, "form": "The guest lies 1.35 Å from the nearest site, which is one of Si.", "guest's nearest atoms' distances, Å": {"Si": [1.76], "Mo": [2.15, 2.15, 2.15]}}}, "hops": [{"from": "A", "to": "B", "in which": "the guest moves 0.87 Å", "top, eV": 0.12}, {"from": "B", "to": "B", "in which": "the guest moves 1.53 Å", "top, eV": 0.4}, {"from": "B", "to": "A", "in which": "the guest moves 0.87 Å", "top, eV": 0.12}]}, "run_times": ["a perfect crystal, relaxed in r²SCAN in VASP, 4 runs (1 to 8 atoms): 74 to 553 s each on 32 vCPUs (AMD EPYC, Intel Xeon).", "a perfect crystal, relaxed in PBEsol in VASP, 3 runs (1 to 8 atoms): 35 to 186 s each on 32 vCPUs (AMD EPYC).", "a perfect crystal, relaxed in RPBE in VASP, 3 runs (1 to 8 atoms): 33 to 226 s each on 32 vCPUs (AMD EPYC, Intel Xeon).", "a perfect crystal, relaxed in r²SCAN+rVV10 in VASP, 3 runs (1 to 8 atoms): 50 to 246 s each on 32 vCPUs (AMD EPYC).", "a reference gas, relaxed in r²SCAN in VASP, with its vibrations, 3 runs (2 atoms): 197 to 355 s each on 16 vCPUs (AMD EPYC, Intel Xeon).", "a reference gas, relaxed in PBEsol in VASP, with its vibrations, 3 runs (2 atoms): 142 to 195 s each on 16 vCPUs (AMD EPYC, Intel Xeon).", "a reference gas, relaxed in RPBE in VASP, with its vibrations, 3 runs (2 atoms): 90 to 153 s each on 16 vCPUs (AMD EPYC).", "a reference gas, relaxed in r²SCAN+rVV10 in VASP, with its vibrations, 3 runs (2 atoms): 550 to 829 s each on 16 vCPUs (AMD EPYC).", "single points in r²SCAN and r²SCAN+rVV10 in VASP, with Bader charges by critic2, and r²SCAN's levels on the fine mesh, 5 runs (128 to 129 atoms): 6,262 to 10,037 s each on 32 vCPUs (AMD EPYC, Intel Xeon).", "a PBEsol single point in VASP, on the coarse mesh, 5 runs (128 to 129 atoms): 1,227 to 1,776 s each on 16 vCPUs (AMD EPYC, Intel Xeon).", "a RPBE single point in VASP, on the coarse mesh, 5 runs (128 to 129 atoms): 1,518 to 2,248 s each on 16 vCPUs (AMD EPYC, Intel Xeon).", "a search for forms and paths with the learned potential PET-MAD-S 1.6, which only proposes structures (129 atoms): 1,146 s on 8 vCPUs (AMD EPYC).", "a search for forms and paths with the learned potential PET-OMAD-S 1.0, which only proposes structures (129 atoms): 475 s on 8 vCPUs (Intel Xeon).", "the choice of the next runs, with any further paths from the learned potential PET-MAD-S 1.6, 5 runs: 2 to 4 s each on 4 vCPUs (AMD EPYC, Intel Xeon).", "a r²SCAN single point in VASP, to screen a proposed structure, 9 runs (129 atoms): 877 to 2,364 s each on 16 vCPUs (AMD EPYC, Intel Xeon).", "a r²SCAN relaxation in VASP, with the guest's force constants, 2 runs (129 atoms): 3,102 to 3,376 s each on 32 vCPUs (AMD EPYC, Intel Xeon).", "a r²SCAN search for a saddle in VASP, with the guest's force constants and a descent to its ends, 3 runs (129 atoms): 5,202 to 11,234 s each on 32 vCPUs (AMD EPYC, Intel Xeon).", "a r²SCAN search for a saddle in VASP, from an elastic band, with the guest's force constants and a descent to its ends (129 atoms): 12,438 s on 32 vCPUs (AMD EPYC).", "PBEsol single points in VASP, with and without spin, 2 runs (129 atoms): 2,490 to 3,310 s each on 16 vCPUs (AMD EPYC)."]}